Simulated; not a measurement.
{"formula": "V2CTe2", "space_group": "R-3m", "property": "Bader charges", "method": {"name": "r²SCAN+rVV10, with Bader's analysis of the density", "program": "our DFT code", "known_error": "In our tests on over 100 crystals, our DFT code's and VASP's mean charges of an element differed by 0.01 e in the median, and by about 0.3 e at most, in perchlorates, where our DFT code's match a calculation with all the electrons."}, "notes": ["A Bader charge is not an oxidation state: in a salt it's usually smaller, and in an alloy it also counts how the atoms share the space.", "Our own script averages the atoms' charges, and gives any maximum of the density on a bond between two like atoms of a non-metal or metalloid to those atoms.", "Electrons between the atoms, as in an electride, count as an atom's unless the density has a maximum there.", "The values leave out spin–orbit coupling."], "values": {"mean_charges_e": {"V": 1.32, "C": -1.79, "Te": -0.43}, "mean_basin_volumes_Å3": {"V": 9.1, "C": 12.2, "Te": 29.2}}, "structure": {"cell": {"a": 3.247, "c": 29.212}, "sites": [["V", "6c", 0, 0, 0.3672], ["C", "3a", 0, 0, 0], ["Te", "6c", 0, 0, 0.2327]], "relaxed_in": "r²SCAN+rVV10", "starting_structure": "a guess, made by putting other elements into a structure that a learned potential had relaxed, and scaling its cell"}, "ground_state": {"method": "r²SCAN+rVV10", "program": "our DFT code", "energy_above_hull_meV_per_atom": 156, "magnetic_order": "none"}, "run_times": {"this_property": ["Our DFT code, r²SCAN+rVV10 single point with Bader charges (5 atoms, 1,024 k-points): 14 s on 4 vCPUs (AMD EPYC)."]}}